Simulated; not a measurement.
{"formula": "RaCd2Sb2", "space_group": "P-3m1", "property": "effective masses", "method": {"name": "r²SCAN+rVV10 without spin–orbit coupling or phonons, as the bare bands' conductivity masses, averaged over each edge's carriers at 300 K", "program": "Our DFT code and BoltzTraP2 26.3.1"}, "notes": ["A carrier's mass is the harmonic mean over directions.", "The distance to the next band is the least at one k-point, among the states within 0.1 eV of the edge.", "Spin–orbit coupling on its heavy atoms can change the masses markedly.", "Spin–orbit coupling splits a degenerate valence top, and can make the holes' density-of-states mass lighter.", "Coordinates of k are in the reciprocal axes of the conventional cell.", "The remaining notes are on the crystal's structure and ground state.", "Nearly all the compounds of Ra from which the hull is built are copies of like elements' compounds, so a missing competing phase is likelier than usual.", "With spin–orbit coupling a gap in r²SCAN+rVV10 is usually too narrow, so it needn't be nearer the real one than the gap without."], "caution": "Some of these results are doubtful; see the notes after them.", "values": {"electron_mass_mₑ": 0.11, "electron_masses_by_direction_mₑ": {"in the ab plane": 0.076, "along c": 11}, "electron_density_of_states_mass_mₑ": 0.41, "effective_density_of_conduction_states_at_300_K_per_cm3": 6.6e+18, "conduction_bottom_at": "near k = (0, 0, 0.17)", "distance_to_the_next_conduction_band_eV": 0.59, "hole_mass_mₑ": 0.32, "hole_masses_by_direction_mₑ": {"in the ab plane": 0.26, "along c": 0.54}, "hole_density_of_states_mass_mₑ": 0.63, "effective_density_of_valence_states_at_300_K_per_cm3": 1.3e+19, "valence_top_at": "Γ", "distance_to_the_next_valence_band_eV": 0.0}, "structure": {"cell": {"a": 4.819, "c": 8.304}, "sites": [["Ra", "1a", 0, 0, 0], ["Cd", "2d", "1/3", "2/3", 0.3708], ["Sb", "2d", "1/3", "2/3", 0.7294]], "relaxed_in": "r²SCAN+rVV10", "starting_structure": "a guess, made by putting other elements into another crystal's structure, with its cell estimated from like compounds, by learned potentials and a fit to DFT's volumes"}, "ground_state": {"method": "r²SCAN+rVV10", "program": "our DFT code", "energy_above_hull_meV_per_atom": 9, "magnetic_order": "none"}, "repeats": [{"of": "a calculation of effective masses", "report": ["Carrier masses, on the structure that our DFT code relaxed, by BoltzTraP2 on VASP's bands in r²SCAN+rVV10 without spin–orbit coupling, whose gap is 0.21 eV. They are averaged over the carriers in all of a band edge's valleys at 300 K, with one relaxation time. Below, k is in the reciprocal axes of the conventional cell.", "Electrons, whose edge lies at a point near k = (0, 0, 0.17): 0.075 mₑ in the ab plane and 10.5 along c, with a harmonic mean of 0.11. Their density-of-states mass, with all bands and valleys, is 0.41 mₑ. At the edge's own wavevector, the next band lies 1.14 eV higher. Among the states within 0.1 eV of the edge, that vertical distance falls to about 0.59 eV.", "Holes, whose edge lies at Γ: 0.26 mₑ in the ab plane and 0.54 along c, with a harmonic mean of 0.31. Their density-of-states mass, with all bands and valleys, is 0.63 mₑ. Two bands meet at the edge, to within 5 meV.", "Each run chooses its own uniform k-mesh, which here has 375 points, so part of any difference from another run may be the mesh's."], "run_times": {"this_calculation": ["BoltzTraP2, band interpolation and Boltzmann transport (5 atoms, 4 bands, 592 irreducible k-points): 41 s on 4 vCPUs (AMD EPYC)."]}}], "notes_on_the_results": {"notes": ["Two bands meet at the valence top, to within 5 meV.", "Spin–orbit coupling may invert these bands, which would make these masses false.", "The remaining notes are on the crystal's structure and ground state.", "The crystal lies 9 meV per atom above another structure of this formula, one built by analogy with a form of BaZn₂Sb₂, in space group Pnma.", "In r²SCAN+rVV10, a gap as narrow as this crystal's is often half the real one, or less."], "on_the_method": {"known_error": "Spin–orbit coupling takes much of this crystal's gap, so these masses can be far off, which our tests don't cover."}}, "run_times": {"this_property": ["Our DFT code, r²SCAN+rVV10 single point with band energies, 2 runs (5 atoms, 196 k-points): 27 s (bands at 44 k-points) and 38 s (bands at 123 k-points) on 4 vCPUs (Intel Xeon).", "Our DFT code, r²SCAN+rVV10 single point with band energies, 4 runs (5 atoms, 196 k-points): from 7 s (bands at 249 k-points) to 19 s (bands at 320 k-points) on 16 vCPUs, summing to 53 s.", "BoltzTraP2, band interpolation and Boltzmann transport (5 atoms, 4 bands, 595 irreducible k-points): 29 s on 4 vCPUs (Intel Xeon).", "Together these used 20 vCPU-minutes."]}}